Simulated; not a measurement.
{"series": "Pairs of a vacancy of Ga with a defect on a site of N in wurtzite GaN, at the charge +1", "what_changes": "the partner", "about": "These values are gathered from the members' own records, and the series may have further members that aren't given here. A pair of members is compared in the methods that have both. The methods disagree on it if two put it in opposite orders, each by more than any stated margin, and it's otherwise too close to tell if one is within that margin. Signs are counted likewise. A percentage is null where the mean size is within the margin. Agreement between methods doesn't show that they're right.", "quantities": [{"quantity": "the relaxation volume with the Fermi level tied to the conduction band's edge, in Å³", "methods_and_checks": ["Plane-wave PAW DFT, from supercells' stresses, with each method on its own lattice. Against measurements, and as a share of their mean size, HSE06 missed the volumes of 12 dopants in Si, Ge, GaAs and diamond by 20% on average, the pressure shifts of 16 levels in Si, Ge, GaAs and InP by 19%, and the traceless dipoles of 6 defects in Si and diamond by 26%, with every clear sign right. Most of those levels' shifts are largely the band's own. No other host was checked, and so no oxide or nitride."], "members": [{"member": "F on a site of N", "HSE06": 12.0, "DD-r²SCAN": 11.4, "r²SCAN": 10.5}, {"member": "S on a site of N", "HSE06": 16.7, "DD-r²SCAN": 16.4, "r²SCAN": 15.6}], "agreement": {"margin": 0.7, "all methods": {"on_each_member's_sign": {"agree": 2, "disagree": 0}, "on_each_pair's_order": {"agree": 1, "disagree": 0}}, "DD-r²SCAN against HSE06": {"on_each_member's_sign": {"agree": 2, "disagree": 0}, "on_each_pair's_order": {"agree": 1, "disagree": 0}, "mean_difference": -0.45, "mean_absolute_difference_as_percent_of_the_mean_size": 3.1, "mean_absolute_difference_in_changes_between_members_as_percent_of_their_mean_size": 6.4}, "r²SCAN against HSE06": {"on_each_member's_sign": {"agree": 2, "disagree": 0}, "on_each_pair's_order": {"agree": 1, "disagree": 0}, "mean_difference": -1.3, "mean_absolute_difference_as_percent_of_the_mean_size": 9.1, "mean_absolute_difference_in_changes_between_members_as_percent_of_their_mean_size": 8.5}}}]}